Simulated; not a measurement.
{"material": "P4₁2₁2 Ti₅Si₄(101) on R-3c AlF₃(01-12)", "family": "metals on semiconductors and insulators", "design": {"substrate": "AlF3", "film": "Ti5Si4", "fit": 1}, "method": "One abrupt interface between two stoichiometric slabs in vacuum, at 0 K, with the film strained to the substrate. Indices are on the axes of each space group's standard setting. Each crystal was relaxed beforehand in r²SCAN+rVV10 in VASP. The learned potential PET-MAD ranked its faces and endings, and with D3 chose the arrangement, and but for magnetic metals and some other magnets set the film's thinning and inner displacements and each slab's far face, which DFT holds as they are. r²SCAN+rVV10 in our DFT code (PAW, 480 eV, dipole correction) relaxed up to 6 Å on each side of the interface, and the same atoms of each slab alone, for up to three pairs of endings. The values are those of the pair with the highest work of separation less the cost of its two cuts, which is the potential's less what the bare slabs gain in DFT. Band edges are those of the unstrained bulk crystals in HSE06, plus any spin–orbit shift from r²SCAN in VASP, lined up by the atoms' potentials in each slab's middle, and followed to the interface along any field there.", "check_against_measurements": {"summary": "The barriers were compared with published measurements on 249 pairs, whatever face was measured and with a pair's two barriers related by its measured gap, and were 0.45 eV off for electrons and 0.53 for holes (root mean square), with the largest misses on wide gaps. Their differences between two substrates under one metal beat predicting none, though for electrons only narrowly without the gaps of over 5 eV, but those between two metals on one substrate didn't: they were 0.44 eV off against 0.38, though 70% of those measured at 0.2 eV or more had the right sign. The works were compared with those of 62 pairs, mostly from liquid drops on ceramics or glass and then raised by 28% (the median by which the solid metals' calculated surface energies exceed their liquids' measured surface tensions), and were 0.76 J/m² too high on average, most of all on nitrides, SiC and diamond, and their differences were worse than predicting none (1.04 against 0.54 J/m²). The dipole is unchecked. Where two metals' barriers were calculated to differ by 0.65 eV or more, the measured difference was typically a third of that, so a ranking of metals is the calculation's, and may not hold in real contacts. The 25 electron barriers that were calculated at 0.6 eV or less, with 1.5 eV or more for holes, were 0.5 eV too low on average. About a fifth of the library was added after this comparison: most of its magnets, ordered alloys and semimetals, every crystal of over 24 atoms, and those with Pr, Nd or a noble gas. Eleven electron barriers with those metals, seven of them Cr's, were then 0.77 eV off, or 0.43 without Cr on BN, which was 2.2 eV too low. Three more were stopped unfinished.", "properties": {"electron barrier": {"bar": "missed, with an error in a change of substrate of 0.63 eV, against a bar of 0.40 and 1.31 for predicting no change", "least_change_taken_as_resolved": "0.65 eV"}, "hole barrier": {"bar": "missed, with an error in a change of substrate of 0.80 eV, against a bar of 0.40 and 1.71 for predicting no change", "least_change_taken_as_resolved": "0.8 eV"}}, "failed": {"a barrier's change between two metals on one substrate": "an error of 0.44 eV, against a bar of 0.40 and 0.38 for predicting no change", "work of separation": "an error in a change of 1.04 J/m², against a bar of 0.45 and 0.54 for predicting no change"}}, "known_limit": "Against measurements of liquid metals on crystals with a gap, this method's works of separation did worse than predicting no change. They are those of ideal, clean faces, and can be many times the measured ones, above all on diamond, SiC and nitrides. Our DFT code often warns that a k-mesh, which is shifted off Γ, lacks the crystal's symmetry. For 107 bulk crystals with that warning, the HSE06 gaps were within 0.1 eV of VASP's. Its effect on the slabs is untested.", "warnings": ["Only those faces of Ti₅Si₄ that have small cells were tried, so it may have one of lower energy.", "Nothing tests how far the two crystals would react in time, or whether this interface could be grown. Other faces, endings or oxygen contents can give very different values."], "caution": "Some of these results are doubtful; see the notes after them.", "substrate": {"formula": "AlF3", "space_group": "R-3c", "lattice_lengths_A": [4.795, 4.795, 12.48], "face": "(01-12)", "cells_in_the_ending": 1, "outer_planes_before_relaxing": "F, F₂ at 1.4 Å, Al₂ at 1.7 Å, F₂ at 2.1 Å (the cut goes through a plane of F₂, and leaves it partly filled, with F)", "on_the_relaxed_bare_face": "each element's outermost atom lies at a depth of 0.0 Å for F and 1.6 Å for Al", "hse06_gap_eV": 10.75, "r2scan_rvv10_gap_without_spin_orbit_coupling_eV": 9.22, "spin_orbit_coupling_included": false, "bare_ionisation_energy_eV": 13.59, "bare_electron_affinity_eV": 2.84}, "film": {"formula": "Ti5Si4", "space_group": "P4_12_12", "lattice_lengths_A": [6.679, 6.679, 12.144], "face": "(101)", "cells_in_the_ending": 1, "outer_planes_before_relaxing": "TiSi, Si at 0.4 Å, Ti₂Si at 0.9 Å, Ti₄ at 1.4 Å (the cut goes through a plane of TiSi₄, and leaves it partly filled, with TiSi)", "on_the_relaxed_bare_face": "each element's outermost atom lies at a depth of 0.0 Å for Si and 0.7 Å for Ti", "note": "The lattice lengths are the unstrained crystal's, and the bare levels the strained film's.", "bare_work_function_eV": 4.44}, "fit": "1 cell of Ti₅Si₄(101) on 4 of AlF₃(01-12), with [010] along [20-2-1], in 95.8 Å² and 264 atoms; the film is strained by +4.6% and −1.0% in the plane and −0.9% along its normal", "values": {"electron_barrier_eV": 2.88, "hole_barrier_eV": 7.87, "work_of_separation_J_per_m2": 1.14, "shortest_distance_across_A": 2.01, "interface_dipole_eV": -1.28}, "standard_errors": {}, "definitions": {"electron_barrier_eV": "The substrate's conduction edge less the Fermi level.", "hole_barrier_eV": "The Fermi level less the substrate's valence edge.", "work_of_separation_J_per_m2": "The energy to part the interface into two relaxed slabs, with the film still strained.", "shortest_distance_across_A": "The shortest distance between an atom of the substrate and one of the film.", "interface_dipole_eV": "How far joining raises the film's levels against the substrate's, from where a common vacuum level puts them."}, "search": ["the learned potential PET-MAD, with D3's dispersion, relaxed 48 placings of 3 pairs of endings, and has a work of separation of 1.33 J/m² for this one", "AlF₃ ends, before relaxing and in one cell of its face, in F, F₂ at 1.4 Å, Al₂ at 1.7 Å, F₂ at 2.1 Å (the cut goes through a plane of F₂, and leaves it partly filled, with F)", "Ti₅Si₄ ends, before relaxing and in one cell of its face, in TiSi, Si at 0.4 Å, Ti₂Si at 0.9 Å, Ti₄ at 1.4 Å (the cut goes through a plane of TiSi₄, and leaves it partly filled, with TiSi)", "Ti₅Si₄ is chiral, and the search may have laid it in either hand"], "other_endings": ["in the same DFT with Ti₅Si₄ ending in Si₂, TiSi at 0.4 Å, Ti₂Si at 0.9 Å, Ti₄ at 1.5 Å (the cut goes through a plane of Si₄, and leaves it partly filled, with Si₂), which ranks 0.09 J/m² behind: electron barrier 3.32 eV, hole barrier 7.42 eV, dipole −1.54 eV and work of separation 1.00 J/m², with a bare work function of 4.63 eV for Ti₅Si₄ and Ti–F nearest across (its joined cell's furthest atom, of Si, moved 2.31 Å; less sure, for a rearranged joined cell)", "in the same DFT with Ti₅Si₄ ending in Si₃, TiSi at 0.5 Å, Ti₂Si at 1.0 Å, Ti₄ at 1.6 Å (the cut goes through a plane of Si₄, and leaves it partly filled, with Si₃), which ranks 0.33 J/m² behind: electron barrier 3.38 eV, hole barrier 7.37 eV, dipole −1.47 eV and work of separation 0.80 J/m², with a bare work function of 4.75 eV for Ti₅Si₄ and Ti–F nearest across (its joined cell's furthest atom, of Si, moved 1.63 Å; less sure, for a rearranged joined cell)"], "bonding": "shortest distance across 2.01 Å (Ti–F, the film's atom first); contacts within 1.17 times their covalent radii and 0.7 Å of both atoms' shortest: Ti–F 6.3 per nm² at 2.01–2.20 Å, Si–Al 2.1 per nm² at 2.47–2.64 Å", "structure": {"cell_A": [[4.795, 4.997, 0.0], [-9.59, 9.994, 0.0], [0.0, 0.0, 46.08]], "symbols": "F F F Al Al F F F F F F Al Al F F F F F F Al Al F F F F F F Al Al F F F F F F Al Al F F F F F F Al Al F F F F F F Al Al F F F F F F Al Al F F F F F F Al Al F F F F F F Al Al F F F F F F Al Al F F F F F F Al Al F F F F F F Al Al F F F F F F Al Al F F F F F F Al Al F F F F F F Al Al F F F F F F Al Al F F F F F F Al Al F F F F F F Al Al F F F F F F Al Al F F F F F F Al Al F F F F F F Al Al F F F F F F Al Al F F F F F F Al Al F F F Si Si Si Ti Si Ti Ti Si Ti Ti Ti Ti Ti Ti Si Si Si Ti Si Si Ti Si Si Si Ti Ti Ti Ti Ti Ti Si Ti Ti Si Ti Si Si Si Si Ti Si Ti Ti Si Ti Ti Ti Ti Ti Ti Si Si Si Ti Si Si Ti Si Si Si Ti Ti Ti Ti Ti Ti Si Ti Ti Si Ti Si", "substrate_atoms": 192, "positions_from_the_learned_potential_A": [[-0.48, 6.12, 6.68], [-3.28, 7.04, 8.06], [-3.69, 9.5, 8.01], [0.03, 5.98, 8.26], [-2.4, 8.46, 8.61], [-1.37, 9.88, 8.73], [-0.94, 7.48, 8.78], [-2.94, 8.39, 10.26], [-4.33, 5.88, 10.12], [-0.96, 9.3, 11.56], [-1.44, 6.81, 11.56], [-2.39, 8.29, 11.96], [0.01, 5.79, 11.88], [-3.84, 7.27, 12.27], [-3.35, 9.77, 12.27], [-0.48, 5.69, 13.65], [-1.91, 8.19, 13.65], [-3.35, 6.61, 15.03], [-3.84, 9.11, 15.03], [-0.0, 5.59, 15.38], [-2.4, 8.09, 15.38], [-1.44, 9.57, 15.73], [-0.96, 7.07, 15.73], [-2.88, 7.99, 17.11], [-4.31, 5.49, 17.11], [-0.96, 8.91, 18.49], [-1.44, 6.41, 18.49], [-2.4, 7.89, 18.84], [-0.0, 5.39, 18.84], [-3.84, 6.87, 19.19], [-3.35, 9.37, 19.19], [-0.48, 5.29, 20.57], [-1.91, 7.79, 20.57], [-3.35, 6.2, 21.99], [-3.86, 8.69, 22.03], [0.0, 5.21, 22.29], [-2.38, 7.69, 22.3], [-1.45, 9.18, 22.66], [-0.92, 6.69, 22.64], [-2.73, 7.52, 24.08], [-4.37, 5.08, 24.08], [-0.88, 8.48, 25.63], [-1.43, 6.0, 25.71], [-2.39, 7.53, 25.86], [-4.76, 5.02, 25.85], [-3.88, 6.57, 26.06], [-3.27, 9.08, 25.89], [-2.2, 7.53, 27.67], [-5.28, 6.12, 6.68], [-3.28, 12.04, 8.06], [-8.48, 9.5, 8.01], [-4.76, 5.98, 8.26], [-7.2, 8.46, 8.61], [-6.16, 9.88, 8.73], [-5.74, 7.48, 8.78], [-7.74, 8.39, 10.26], [-4.33, 10.88, 10.12], [-5.76, 9.3, 11.56], [-6.24, 6.81, 11.56], [-7.19, 8.29, 11.96], [-4.79, 5.79, 11.88], [-3.84, 12.27, 12.27], [-8.15, 9.77, 12.27], [-5.28, 5.69, 13.65], [-6.71, 8.19, 13.65], [-3.35, 11.6, 15.03], [-8.63, 9.11, 15.03], [-4.8, 5.59, 15.38], [-7.19, 8.09, 15.38], [-6.24, 9.57, 15.73], [-5.75, 7.07, 15.73], [-2.88, 12.99, 17.11], [-4.31, 10.49, 17.11], [-5.75, 8.91, 18.49], [-1.44, 11.41, 18.49], [-7.19, 7.89, 18.84], [-4.8, 5.39, 18.84], [-3.84, 11.87, 19.19], [-8.15, 9.37, 19.19], [-0.48, 10.29, 20.57], [-6.71, 7.79, 20.57], [-3.35, 11.19, 21.97], [-3.86, 13.68, 21.91], [-4.8, 5.19, 22.3], [-7.19, 7.68, 22.26], [-6.27, 9.19, 22.65], [-5.76, 6.68, 22.69], [-2.92, 12.63, 24.02], [-4.41, 10.15, 24.04], [-5.8, 8.53, 25.42], [-1.47, 10.98, 25.5], [-2.41, 12.48, 25.71], [-4.81, 10.0, 25.78], [-3.94, 11.59, 26.04], [-8.22, 9.04, 26.2], [-6.96, 7.34, 27.48], [-5.28, 11.12, 6.68], [1.52, 2.05, 8.06], [1.11, 4.5, 8.01], [-4.76, 10.98, 8.26], [2.39, 3.46, 8.61], [3.43, 4.88, 8.73], [-5.74, 12.48, 8.78], [1.85, 3.39, 10.26], [0.47, 0.88, 10.12], [3.83, 4.3, 11.56], [-6.24, 11.8, 11.56], [2.4, 3.29, 11.96], [-4.79, 10.79, 11.88], [0.96, 2.27, 12.27], [1.44, 4.77, 12.27], [-5.28, 10.69, 13.65], [2.88, 3.19, 13.65], [1.44, 1.61, 15.03], [0.96, 4.11, 15.03], [-4.8, 10.59, 15.38], [2.4, 3.09, 15.38], [3.35, 4.57, 15.73], [-5.75, 12.07, 15.73], [1.91, 2.99, 17.11], [-9.11, 10.49, 17.11], [-5.75, 13.9, 18.49], [-6.24, 11.41, 18.49], [2.4, 2.89, 18.84], [-4.8, 10.39, 18.84], [0.96, 1.88, 19.19], [1.44, 4.38, 19.19], [-5.28, 10.29, 20.57], [-6.71, 12.79, 20.57], [-8.13, 11.2, 21.96], [0.96, 3.71, 22.0], [-4.81, 10.18, 22.28], [2.41, 2.7, 22.28], [3.37, 4.18, 22.7], [-5.75, 11.69, 22.67], [1.93, 2.62, 24.07], [-9.04, 10.03, 23.96], [-5.77, 13.51, 25.7], [-6.32, 11.01, 25.54], [2.3, 2.49, 25.79], [-4.79, 14.97, 25.57], [0.82, 1.45, 26.08], [1.45, 4.01, 26.16], [-7.15, 12.29, 27.58], [-0.48, 1.12, 6.68], [1.52, 7.04, 8.06], [-3.69, 4.5, 8.01], [0.03, 0.99, 8.26], [-2.4, 3.46, 8.61], [-1.37, 4.88, 8.73], [-0.94, 2.48, 8.78], [-2.94, 3.39, 10.26], [0.47, 5.88, 10.12], [-0.96, 4.3, 11.56], [-1.44, 1.81, 11.56], [-2.39, 3.29, 11.96], [0.01, 0.79, 11.88], [0.96, 7.27, 12.27], [-3.35, 4.77, 12.27], [-0.48, 0.69, 13.65], [-1.91, 3.19, 13.65], [1.44, 6.61, 15.03], [-3.84, 4.11, 15.03], [-0.0, 0.59, 15.38], [-2.4, 3.09, 15.38], [-1.44, 4.57, 15.73], [-0.96, 2.07, 15.73], [1.91, 7.99, 17.11], [0.48, 5.49, 17.11], [-0.96, 3.91, 18.49], [3.35, 6.41, 18.49], [-2.4, 2.89, 18.84], [-0.0, 0.4, 18.84], [0.96, 6.87, 19.19], [-3.35, 4.38, 19.19], [4.31, 5.29, 20.57], [-1.91, 2.8, 20.57], [1.48, 6.19, 21.99], [0.97, 8.7, 22.01], [0.01, 0.19, 22.23], [-2.37, 2.7, 22.3], [-1.42, 4.18, 22.69], [-0.92, 1.67, 22.68], [2.01, 7.56, 24.08], [0.46, 5.15, 24.09], [-0.87, 3.53, 25.54], [3.34, 5.93, 25.52], [-2.35, 2.53, 25.82], [0.04, 5.05, 25.82], [0.99, 6.52, 26.19], [-3.25, 4.04, 26.07], [-1.87, 2.44, 27.54], [-1.21, 7.86, 39.39], [-4.14, 6.26, 39.35], [-2.86, 12.79, 39.4], [-1.86, 10.44, 38.97], [2.23, 2.57, 38.87], [-5.3, 8.39, 38.71], [-4.99, 11.8, 38.34], [2.5, 7.3, 38.34], [0.55, 9.02, 38.12], [3.1, 4.85, 37.81], [-8.04, 10.06, 38.17], [0.28, 6.09, 37.93], [-2.52, 7.23, 37.41], [0.11, 2.98, 37.6], [-1.87, 4.55, 37.34], [-5.0, 6.35, 37.17], [-3.67, 9.8, 37.23], [-2.47, 12.42, 36.85], [-6.05, 9.83, 36.71], [-4.7, 13.57, 36.52], [-7.06, 12.2, 36.31], [0.09, 0.99, 36.1], [1.39, 4.55, 36.03], [-0.16, 7.82, 36.01], [-1.7, 9.89, 35.71], [2.34, 7.14, 35.66], [-3.57, 5.1, 35.45], [-4.55, 11.35, 35.25], [-4.78, 8.05, 35.17], [-0.81, 5.44, 35.2], [-2.26, 7.56, 34.78], [-7.67, 9.58, 34.64], [3.52, 4.39, 34.57], [-2.38, 11.99, 34.25], [0.49, 2.68, 34.11], [-6.58, 11.99, 33.82], [1.28, 5.37, 33.75], [-1.98, 3.8, 33.7], [-5.26, 5.63, 33.62], [0.18, 8.02, 33.35], [-5.28, 10.01, 33.25], [-2.89, 6.13, 32.85], [-2.78, 9.44, 32.8], [0.07, 0.16, 32.68], [2.77, 6.67, 32.25], [-4.26, 12.52, 32.37], [-5.85, 7.76, 32.27], [2.53, 3.8, 32.01], [-0.25, 4.97, 31.7], [-7.26, 10.79, 31.69], [0.3, 2.36, 31.46], [-2.76, 3.97, 31.39], [-1.38, 7.6, 31.33], [-0.24, 10.12, 31.12], [-3.76, 7.59, 30.93], [-2.54, 11.16, 30.82], [-4.86, 9.93, 30.7], [-7.43, 8.63, 30.41], [-5.78, 12.38, 30.28], [2.06, 5.49, 30.06], [0.56, 7.61, 29.81], [4.66, 4.97, 30.15], [-1.36, 2.82, 29.45], [-2.33, 9.04, 29.29], [-2.47, 5.82, 29.63], [1.51, 3.04, 29.42], [-0.08, 5.07, 28.97], [-5.6, 7.25, 29.17], [-3.81, 11.91, 28.81], [0.06, 9.87, 28.59], [-6.84, 10.56, 28.81], [-4.67, 9.55, 28.26]], "relaxed_positions_A": [[-0.48, 6.12, 6.68], [-3.28, 7.04, 8.06], [-3.69, 9.5, 8.01], [0.03, 5.98, 8.26], [-2.4, 8.46, 8.61], [-1.37, 9.88, 8.73], [-0.94, 7.48, 8.78], [-2.94, 8.39, 10.26], [-4.33, 5.88, 10.12], [-0.96, 9.3, 11.56], [-1.44, 6.81, 11.56], [-2.39, 8.29, 11.96], [0.01, 5.79, 11.88], [-3.84, 7.27, 12.27], [-3.35, 9.77, 12.27], [-0.48, 5.69, 13.65], [-1.91, 8.19, 13.65], [-3.35, 6.61, 15.03], [-3.84, 9.11, 15.03], [0.0, 5.59, 15.38], [-2.4, 8.09, 15.38], [-1.44, 9.57, 15.73], [-0.96, 7.07, 15.73], [-2.88, 7.99, 17.11], [-4.31, 5.49, 17.11], [-0.96, 8.91, 18.49], [-1.44, 6.41, 18.49], [-2.4, 7.89, 18.84], [0.0, 5.39, 18.84], [-3.84, 6.87, 19.19], [-3.35, 9.37, 19.19], [-0.48, 5.29, 20.57], [-1.91, 7.79, 20.57], [-3.35, 6.21, 21.97], [-3.85, 8.7, 22.01], [0.0, 5.21, 22.32], [-2.39, 7.69, 22.32], [-1.46, 9.19, 22.63], [-0.92, 6.7, 22.61], [-2.72, 7.52, 24.06], [-4.38, 5.09, 24.07], [-0.89, 8.5, 25.58], [-1.44, 6.02, 25.71], [-2.39, 7.55, 25.86], [-4.77, 5.04, 25.9], [-3.88, 6.6, 26.03], [-3.26, 9.09, 25.83], [-2.22, 7.58, 27.65], [-5.28, 6.12, 6.68], [-3.28, 12.04, 8.06], [-8.48, 9.5, 8.01], [-4.76, 5.98, 8.26], [-7.2, 8.46, 8.61], [-6.16, 9.88, 8.73], [-5.74, 7.48, 8.78], [-7.74, 8.39, 10.26], [-4.33, 10.88, 10.12], [-5.76, 9.3, 11.56], [-6.24, 6.81, 11.56], [-7.19, 8.29, 11.96], [-4.79, 5.79, 11.88], [-3.84, 12.27, 12.27], [-8.15, 9.77, 12.27], [-5.28, 5.69, 13.65], [-6.71, 8.19, 13.65], [-3.35, 11.6, 15.03], [-8.63, 9.11, 15.03], [-4.8, 5.59, 15.38], [-7.19, 8.09, 15.38], [-6.24, 9.57, 15.73], [-5.75, 7.07, 15.73], [-2.88, 12.99, 17.11], [-4.31, 10.49, 17.11], [-5.75, 8.91, 18.49], [-1.44, 11.41, 18.49], [-7.19, 7.89, 18.84], [-4.8, 5.39, 18.84], [-3.84, 11.87, 19.19], [-8.15, 9.37, 19.19], [-0.48, 10.29, 20.57], [-6.71, 7.79, 20.57], [-3.36, 11.2, 21.95], [-3.85, 13.7, 21.92], [-4.8, 5.2, 22.33], [-7.2, 7.69, 22.28], [-6.27, 9.19, 22.63], [-5.76, 6.7, 22.65], [-2.91, 12.62, 24.0], [-4.42, 10.17, 24.03], [-5.78, 8.52, 25.37], [-1.47, 11.0, 25.47], [-2.4, 12.5, 25.7], [-4.81, 10.0, 25.8], [-3.93, 11.61, 26.02], [-8.14, 9.06, 26.11], [-6.95, 7.33, 27.47], [-5.28, 11.12, 6.68], [1.52, 2.05, 8.06], [1.11, 4.5, 8.01], [-4.76, 10.98, 8.26], [2.39, 3.46, 8.61], [3.43, 4.88, 8.73], [-5.74, 12.48, 8.78], [1.85, 3.39, 10.26], [0.47, 0.88, 10.12], [3.83, 4.3, 11.56], [-6.24, 11.8, 11.56], [2.4, 3.29, 11.96], [-4.79, 10.79, 11.88], [0.96, 2.27, 12.27], [1.44, 4.77, 12.27], [-5.28, 10.69, 13.65], [2.88, 3.19, 13.65], [1.44, 1.61, 15.03], [0.96, 4.11, 15.03], [-4.8, 10.59, 15.38], [2.4, 3.09, 15.38], [3.35, 4.57, 15.73], [-5.75, 12.07, 15.73], [1.91, 2.99, 17.11], [-9.11, 10.49, 17.11], [-5.75, 13.9, 18.49], [-6.24, 11.41, 18.49], [2.4, 2.89, 18.84], [-4.8, 10.39, 18.84], [0.96, 1.88, 19.19], [1.44, 4.38, 19.19], [-5.28, 10.29, 20.57], [-6.71, 12.79, 20.57], [-8.14, 11.21, 21.98], [0.95, 3.71, 21.98], [-4.81, 10.2, 22.3], [2.4, 2.71, 22.29], [3.35, 4.2, 22.64], [-5.75, 11.7, 22.63], [1.97, 2.65, 24.05], [-9.15, 10.02, 24.0], [-5.76, 13.52, 25.72], [-6.31, 11.04, 25.51], [2.32, 2.52, 25.79], [-4.79, 15.0, 25.7], [0.84, 1.52, 25.99], [1.47, 4.05, 26.13], [-7.18, 12.29, 27.58], [-0.48, 1.12, 6.68], [1.52, 7.04, 8.06], [-3.69, 4.5, 8.01], [0.03, 0.99, 8.26], [-2.4, 3.46, 8.61], [-1.37, 4.88, 8.73], [-0.94, 2.48, 8.78], [-2.94, 3.39, 10.26], [0.47, 5.88, 10.12], [-0.96, 4.3, 11.56], [-1.44, 1.81, 11.56], [-2.39, 3.29, 11.96], [0.01, 0.79, 11.88], [0.96, 7.27, 12.27], [-3.35, 4.77, 12.27], [-0.48, 0.69, 13.65], [-1.91, 3.19, 13.65], [1.44, 6.61, 15.03], [-3.84, 4.11, 15.03], [0.0, 0.59, 15.38], [-2.4, 3.09, 15.38], [-1.44, 4.57, 15.73], [-0.96, 2.07, 15.73], [1.91, 7.99, 17.11], [0.48, 5.49, 17.11], [-0.96, 3.91, 18.49], [3.35, 6.41, 18.49], [-2.4, 2.89, 18.84], [0.0, 0.4, 18.84], [0.96, 6.87, 19.19], [-3.35, 4.38, 19.19], [4.31, 5.29, 20.57], [-1.91, 2.8, 20.57], [1.47, 6.2, 21.97], [0.96, 8.7, 22.0], [0.0, 0.19, 22.27], [-2.38, 2.7, 22.32], [-1.44, 4.19, 22.65], [-0.92, 1.69, 22.64], [2.02, 7.56, 24.07], [0.42, 5.15, 24.09], [-0.88, 3.55, 25.54], [3.33, 5.96, 25.56], [-2.36, 2.55, 25.84], [0.04, 5.07, 25.86], [0.98, 6.54, 26.15], [-3.25, 4.07, 26.0], [-1.94, 2.49, 27.55], [-1.25, 7.88, 39.4], [-4.18, 6.28, 39.36], [-2.91, 12.82, 39.4], [-1.9, 10.46, 38.97], [2.19, 2.59, 38.88], [-5.35, 8.41, 38.72], [-5.04, 11.83, 38.35], [2.46, 7.33, 38.35], [0.5, 9.04, 38.13], [3.05, 4.88, 37.81], [-8.08, 10.09, 38.18], [0.23, 6.11, 37.94], [-2.56, 7.25, 37.41], [0.06, 3.0, 37.61], [-1.91, 4.57, 37.35], [-5.05, 6.37, 37.17], [-3.71, 9.82, 37.24], [-2.51, 12.44, 36.85], [-6.09, 9.86, 36.72], [-4.75, 13.59, 36.53], [-7.11, 12.22, 36.32], [0.04, 1.01, 36.11], [1.34, 4.57, 36.04], [-0.21, 7.84, 36.01], [-1.74, 9.91, 35.72], [2.3, 7.16, 35.67], [-3.61, 5.12, 35.46], [-4.6, 11.37, 35.26], [-4.83, 8.07, 35.17], [-0.86, 5.46, 35.2], [-2.3, 7.59, 34.79], [-7.71, 9.6, 34.65], [3.48, 4.42, 34.58], [-2.43, 12.02, 34.26], [0.44, 2.7, 34.12], [-6.62, 12.01, 33.83], [1.24, 5.39, 33.76], [-2.02, 3.8, 33.7], [-5.31, 5.64, 33.62], [0.12, 8.03, 33.35], [-5.32, 10.01, 33.25], [-2.94, 6.13, 32.85], [-2.82, 9.46, 32.81], [0.04, 0.17, 32.68], [2.71, 6.67, 32.24], [-4.32, 12.53, 32.36], [-5.89, 7.76, 32.28], [2.48, 3.82, 32.01], [-0.28, 5.03, 31.68], [-7.29, 10.82, 31.7], [0.25, 2.38, 31.45], [-2.79, 3.99, 31.4], [-1.41, 7.59, 31.33], [-0.29, 10.14, 31.11], [-3.79, 7.61, 30.94], [-2.59, 11.18, 30.83], [-4.91, 9.94, 30.69], [-7.47, 8.65, 30.43], [-5.82, 12.39, 30.28], [2.02, 5.51, 30.05], [0.56, 7.64, 29.81], [4.63, 4.96, 30.1], [-1.37, 2.84, 29.45], [-2.4, 9.06, 29.27], [-2.5, 5.83, 29.63], [1.5, 3.07, 29.4], [-0.1, 5.12, 28.91], [-5.65, 7.26, 29.16], [-3.84, 11.93, 28.79], [0.04, 9.87, 28.53], [-6.96, 10.56, 28.8], [-4.73, 9.56, 28.23]], "largest_force_eV_per_A": 0.082}, "notes_on_the_results": {"warnings": ["AlF₃'s bare levels, and so the dipole, are those of its partly filled plane, and may be far from a real surface's. So may the line-up, where the crystals hardly bond."]}, "run_times": ["structure search with the learned potential PET-MAD and D3 (264 atoms): 1,036 s on 16 vCPUs (Intel Xeon).", "r²SCAN+rVV10 potentials and edges of a bulk crystal in our DFT code (8 atoms): 9 s on 16 vCPUs (AMD EPYC).", "HSE06 band edges of a bulk crystal in our DFT code (8 atoms): 10 s on 16 vCPUs (Intel Xeon).", "r²SCAN+rVV10 relaxation of a slab in our DFT code, 8 runs (72 to 264 atoms): 62 to 2,249 s each on 16 vCPUs (AMD EPYC).", "r²SCAN+rVV10 single point of a slab in our DFT code, 3 runs (264 atoms): 192 to 271 s each on 60 vCPUs (AMD EPYC, Intel Xeon).", "r²SCAN+rVV10 single point of a slab in our DFT code, 4 runs (72 to 192 atoms): 40 to 118 s each on 16 vCPUs (AMD EPYC)."]}